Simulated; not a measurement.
{"material": "P4₂/nmc ZrO₂(101) on I4₁/amd NbBO₄(100)", "family": "junctions of semiconductors and insulators", "design": {"substrate": "NbBO4", "film": "ZrO2 P4_2/nmc", "fit": 1}, "method": "One abrupt interface between two stoichiometric slabs in vacuum, at 0 K, with the film strained to the substrate. Indices are on the axes of each space group's standard setting. Each crystal was relaxed beforehand in r²SCAN+rVV10 in VASP. The learned potential PET-MAD ranked its faces and endings, and with D3 chose the arrangement, and but for magnetic metals and some other magnets set the film's thinning and inner displacements and each slab's far face, which DFT holds as they are. r²SCAN+rVV10 in our DFT code (PAW, 480 eV, dipole correction) relaxed up to 6 Å on each side of the interface, and the same atoms of each slab alone, for up to three pairs of endings. The values are those of the pair with the highest work of separation less the cost of its two cuts, which is the potential's less what the bare slabs gain in DFT. Band edges are those of the unstrained bulk crystals in HSE06, plus any spin–orbit shift from r²SCAN in VASP, lined up by the atoms' potentials in each slab's middle, and followed to the interface along any field there.", "check_against_measurements": {"summary": "The valence offsets were compared with published measurements on 103 pairs, whatever face was measured, and the conduction offsets on 40, many of them derived from measured gaps. They were 0.91 and 0.93 eV off (root mean square). Half of the valence offsets were within 0.38 eV, but 19 missed by over 1 eV, and the worst by 3.9 eV. Sorted afterwards, those with a face that is said to be made neutral by a partly filled plane, or with a warning of a field, did no better than predicting no change, and those with a gap of over 6 eV were about 1.2 eV off. The work and the dipole are unchecked. About a fifth of the library was added after this comparison: most of its magnets, ordered alloys and semimetals, every crystal of over 24 atoms, and those with Pr, Nd or a noble gas.", "properties": {"valence offset": {"bar": "missed, with a mean error in a change of 0.92 eV, against a bar of 0.35 and 1.76 for predicting no change", "least_change_taken_as_resolved": "0.95 eV"}, "conduction offset": {"bar": "missed, with a mean error in a change of 0.70 eV, against a bar of 0.35 and 1.42 for predicting no change", "least_change_taken_as_resolved": "0.95 eV"}}}, "warnings": ["Nothing tests how far the two crystals would react in time, or whether this interface could be grown. Other faces, endings or oxygen contents can give very different values."], "caution": "Some of these results are doubtful; see the notes after them.", "substrate": {"formula": "NbBO4", "space_group": "I4_1/amd", "lattice_lengths_A": [6.216, 6.216, 5.482], "face": "(100)", "cells_in_the_ending": 1, "outer_planes_before_relaxing": "O₂, Nb₂B₂O₄ at 1.1 Å, O₂ at 2.2 Å", "on_the_relaxed_bare_face": "each element's outermost atom lies at a depth of 0.0 Å for O, 1.0 Å for B and 1.1 Å for Nb", "hse06_gap_eV": 4.3, "r2scan_rvv10_gap_without_spin_orbit_coupling_eV": 3.18, "spin_orbit_coupling_included": true, "bare_ionisation_energy_eV": 8.84, "bare_electron_affinity_eV": 4.53}, "film": {"formula": "ZrO2", "space_group": "P4_2/nmc", "lattice_lengths_A": [3.596, 3.596, 5.201], "face": "(101)", "cells_in_the_ending": 1, "outer_planes_before_relaxing": "O₂, Zr₂ at 0.9 Å, O₂ at 1.6 Å, O₂ at 3.1 Å", "on_the_relaxed_bare_face": "each element's outermost atom lies at a depth of 0.0 Å for O and 0.9 Å for Zr", "note": "The lattice lengths are the unstrained crystal's, and the bare levels the strained film's.", "hse06_gap_eV": 5.69, "r2scan_rvv10_gap_without_spin_orbit_coupling_eV": 4.58, "spin_orbit_coupling_included": true, "bare_ionisation_energy_eV": 8.24, "bare_electron_affinity_eV": 2.55}, "fit": "3 cells of ZrO₂(101) on 2 of NbBO₄(100), with [10-1] along [010], in 68.2 Å² and 270 atoms; the film is strained by +1.6% and −1.7% in the plane and +0.3% along its normal", "values": {"valence_offset_eV": -0.43, "conduction_offset_eV": 0.96, "work_of_separation_J_per_m2": 1.59, "shortest_distance_across_A": 1.87, "interface_dipole_eV": -1.02, "alignment": "straddling (type I), with the lower conduction edge in NbBO₄ and the higher valence edge in NbBO₄"}, "standard_errors": {}, "definitions": {"valence_offset_eV": "The film's valence edge less the substrate's.", "conduction_offset_eV": "The film's conduction edge less the substrate's.", "work_of_separation_J_per_m2": "The energy to part the interface into two relaxed slabs, with the film still strained.", "shortest_distance_across_A": "The shortest distance between an atom of the substrate and one of the film.", "interface_dipole_eV": "How far joining raises the film's levels against the substrate's, from where a common vacuum level puts them."}, "search": ["the learned potential PET-MAD, with D3's dispersion, relaxed 32 placings, and has a work of separation of 1.54 J/m² for this one", "NbBO₄ ends, before relaxing and in one cell of its face, in O₂, Nb₂B₂O₄ at 1.1 Å, O₂ at 2.2 Å", "ZrO₂ ends, before relaxing and in one cell of its face, in O₂, Zr₂ at 0.9 Å, O₂ at 1.6 Å, O₂ at 3.1 Å"], "other_endings": [], "bonding": "shortest distance across 1.87 Å (O–Nb, the film's atom first); contacts within 1.17 times their covalent radii and 0.7 Å of both atoms' shortest: O–Nb 5.9 per nm² at 1.87–2.33 Å, Zr–O 5.9 per nm² at 2.09–2.19 Å", "structure": {"cell_A": [[0.0, 6.216, 0.0], [-10.964, 0.0, 0.0], [0.0, 0.0, 51.84]], "symbols": "O O Nb Nb B B O O O O O O O O Nb Nb B B O O O O O O O O Nb Nb B B O O O O O O O O Nb Nb B B O O O O O O O O Nb Nb B B O O O O O O O O Nb Nb B B O O O O O O O O Nb Nb B B O O O O O O O O Nb Nb B B O O O O O O O O Nb Nb B B O O O O O O O O Nb Nb B B O O O O O O O O Nb Nb B B O O O O O O O O Nb Nb B B O O O O O O O O Zr Zr O O O O Zr Zr O O O O Zr Zr O O O O Zr Zr O O O O Zr Zr O O O O Zr Zr O O O O Zr Zr O O O O Zr Zr O O O O Zr Zr O O O O Zr Zr O O O O Zr Zr O O O O Zr Zr O O O O Zr Zr O O O O Zr Zr O O O O Zr Zr O O O O Zr Zr O O O O Zr Zr O O O O Zr Zr O O O O Zr Zr O O O O Zr Zr O O O O Zr Zr O O", "substrate_atoms": 144, "positions_from_the_learned_potential_A": [[-1.08, 3.11, 6.71], [-0.29, 0.0, 6.71], [-4.2, 6.21, 7.84], [-2.65, 3.11, 7.84], [-5.5, 3.1, 7.68], [-1.35, 6.21, 7.68], [-4.49, 2.02, 7.66], [-2.36, 1.08, 7.66], [-4.49, 4.19, 7.66], [-2.36, 5.13, 7.66], [-0.47, 6.21, 8.94], [-0.9, 3.11, 8.94], [-3.71, 6.21, 9.8], [-3.14, 3.11, 9.8], [-1.36, 3.11, 10.92], [-5.49, 0.0, 10.92], [-2.75, 6.22, 10.92], [-4.11, 3.11, 10.92], [-1.79, 5.1, 10.92], [-5.06, 4.22, 10.92], [-1.79, 1.11, 10.92], [-5.06, 2.0, 10.92], [-3.15, 3.11, 12.03], [-3.7, 0.0, 12.03], [-0.96, 3.11, 12.91], [-0.41, 0.0, 12.91], [-4.11, 0.0, 14.02], [-2.74, 3.11, 14.02], [-5.48, 3.11, 14.02], [-1.37, 0.0, 14.02], [-4.52, 2.0, 14.02], [-2.33, 1.11, 14.02], [-4.52, 4.22, 14.02], [-2.33, 5.11, 14.02], [-0.41, 0.0, 15.13], [-0.96, 3.11, 15.13], [-3.7, 0.0, 16.02], [-3.15, 3.11, 16.02], [-1.37, 3.11, 17.13], [-5.48, 0.0, 17.13], [-2.74, 0.0, 17.13], [-4.11, 3.11, 17.13], [-1.78, 5.11, 17.13], [-5.07, 4.22, 17.13], [-1.78, 1.11, 17.13], [-5.07, 2.0, 17.13], [-3.15, 3.11, 18.24], [-3.7, 0.0, 18.24], [-0.96, 3.11, 19.13], [-0.41, 0.0, 19.13], [-4.1, 6.21, 20.24], [-2.75, 3.1, 20.24], [-5.49, 3.11, 20.25], [-1.37, 0.0, 20.24], [-4.53, 2.0, 20.24], [-2.34, 1.11, 20.22], [-4.52, 4.22, 20.23], [-2.32, 5.11, 20.24], [-0.43, 0.04, 21.34], [-0.99, 3.07, 21.34], [-3.67, 0.04, 22.25], [-3.18, 3.14, 22.24], [-1.38, 3.18, 23.34], [-5.45, 0.04, 23.34], [-2.75, 0.07, 23.41], [-4.1, 3.14, 23.4], [-1.81, 5.17, 23.38], [-5.09, 4.23, 23.5], [-1.76, 1.16, 23.47], [-5.06, 2.05, 23.41], [-3.08, 3.2, 24.45], [-3.74, 0.15, 24.48], [-6.57, 3.11, 6.71], [-5.77, 0.0, 6.71], [-9.68, 6.21, 7.84], [-8.14, 3.11, 7.84], [-0.02, 3.1, 7.68], [-6.83, 6.21, 7.68], [-9.97, 2.02, 7.66], [-7.84, 1.08, 7.66], [-9.98, 4.19, 7.66], [-7.84, 5.13, 7.66], [-5.95, 6.21, 8.94], [-6.39, 3.11, 8.94], [-9.2, 6.21, 9.8], [-8.62, 3.11, 9.8], [-6.84, 3.11, 10.92], [-0.01, 0.0, 10.92], [-8.23, 6.22, 10.92], [-9.59, 3.11, 10.92], [-7.28, 5.1, 10.92], [-10.54, 4.22, 10.92], [-7.28, 1.11, 10.92], [-10.54, 2.0, 10.92], [-8.64, 3.11, 12.03], [-9.18, 0.0, 12.03], [-6.44, 3.11, 12.91], [-5.89, 0.0, 12.91], [-9.59, 0.0, 14.02], [-8.22, 3.11, 14.02], [0.0, 3.11, 14.02], [-6.85, 0.0, 14.02], [-10.01, 2.0, 14.02], [-7.81, 1.11, 14.02], [-10.01, 4.22, 14.02], [-7.81, 5.11, 14.02], [-5.89, 0.0, 15.13], [-6.44, 3.11, 15.13], [-9.18, 0.0, 16.02], [-8.64, 3.11, 16.02], [-6.85, 3.11, 17.13], [0.0, 0.0, 17.13], [-8.22, 0.0, 17.13], [-9.59, 3.11, 17.13], [-7.26, 5.11, 17.13], [-10.55, 4.22, 17.13], [-7.26, 1.11, 17.13], [-10.55, 2.0, 17.13], [-8.64, 3.11, 18.24], [-9.18, 0.0, 18.24], [-6.44, 3.11, 19.13], [-5.89, 0.0, 19.13], [-9.6, 0.0, 20.26], [-8.21, 3.11, 20.26], [-0.01, 3.1, 20.24], [-6.84, 6.21, 20.24], [-10.0, 2.0, 20.24], [-7.8, 1.11, 20.26], [-10.02, 4.22, 20.26], [-7.82, 5.11, 20.25], [-5.86, 6.18, 21.33], [-6.43, 3.13, 21.35], [-9.18, 0.03, 22.27], [-8.64, 3.1, 22.27], [-6.92, 3.14, 23.39], [-10.91, 0.07, 23.37], [-8.14, 0.07, 23.31], [-9.66, 3.22, 23.32], [-7.24, 5.11, 23.25], [-10.63, 4.27, 23.12], [-7.17, 1.15, 23.13], [-10.57, 2.06, 23.38], [-8.93, 3.44, 24.52], [-8.78, 0.25, 24.54], [-0.84, 5.62, 45.13], [-9.72, 2.19, 44.84], [-9.56, 4.35, 44.14], [-0.61, 1.21, 44.23], [-0.51, 3.57, 43.54], [-9.87, 0.01, 43.31], [-0.7, 1.4, 42.17], [-9.67, 4.1, 41.87], [-9.7, 0.13, 41.27], [-0.53, 3.26, 41.28], [-0.58, 5.52, 40.67], [-9.79, 2.0, 40.39], [-0.6, 3.38, 39.2], [-9.74, 6.08, 38.91], [-9.74, 2.11, 38.33], [-0.6, 5.25, 38.3], [-0.6, 1.29, 37.72], [-9.74, 3.99, 37.43], [-0.6, 5.39, 36.23], [-9.74, 1.88, 35.94], [-9.74, 4.12, 35.36], [-0.6, 1.05, 35.34], [-0.6, 3.3, 34.75], [-9.74, 6.0, 34.46], [-0.6, 1.18, 33.26], [-9.74, 3.89, 32.98], [-9.74, 6.14, 32.39], [-0.6, 3.06, 32.37], [-0.6, 5.31, 31.79], [-9.74, 1.79, 31.5], [-0.59, 3.19, 30.3], [-9.75, 5.81, 30.06], [-9.7, 1.9, 29.48], [-0.61, 5.06, 29.48], [-0.59, 1.14, 28.8], [-9.55, 3.65, 28.46], [-0.1, 5.25, 27.51], [-9.7, 1.8, 26.73], [-9.95, 3.92, 26.36], [-0.71, 0.84, 26.67], [-0.81, 3.18, 25.56], [-0.03, 5.84, 25.18], [-4.49, 5.62, 45.13], [-2.41, 2.19, 44.84], [-2.25, 4.35, 44.14], [-4.27, 1.21, 44.23], [-4.17, 3.57, 43.54], [-2.56, 0.01, 43.31], [-4.36, 1.4, 42.17], [-2.36, 4.1, 41.87], [-2.39, 0.13, 41.27], [-4.18, 3.26, 41.28], [-4.23, 5.52, 40.67], [-2.48, 2.0, 40.39], [-4.26, 3.38, 39.2], [-2.43, 6.08, 38.91], [-2.43, 2.11, 38.33], [-4.26, 5.25, 38.3], [-4.26, 1.29, 37.72], [-2.43, 3.99, 37.43], [-4.26, 5.39, 36.23], [-2.43, 1.88, 35.94], [-2.43, 4.12, 35.36], [-4.26, 1.05, 35.34], [-4.26, 3.3, 34.75], [-2.43, 6.0, 34.46], [-4.26, 1.18, 33.26], [-2.43, 3.89, 32.98], [-2.43, 6.14, 32.39], [-4.26, 3.06, 32.37], [-4.26, 5.31, 31.79], [-2.43, 1.79, 31.5], [-4.3, 3.21, 30.24], [-2.38, 5.95, 30.1], [-2.44, 2.03, 29.45], [-4.16, 5.13, 29.49], [-4.17, 1.06, 28.89], [-2.39, 3.95, 28.59], [-4.47, 5.11, 27.41], [-2.42, 1.89, 27.18], [-2.72, 3.86, 26.47], [-4.19, 0.81, 26.52], [-4.53, 2.87, 26.38], [-2.35, 5.84, 26.43], [-8.15, 5.62, 45.13], [-6.06, 2.19, 44.84], [-5.9, 4.35, 44.14], [-7.92, 1.21, 44.23], [-7.82, 3.57, 43.54], [-6.22, 0.01, 43.31], [-8.01, 1.4, 42.17], [-6.02, 4.1, 41.87], [-6.05, 0.13, 41.27], [-7.84, 3.26, 41.28], [-7.89, 5.52, 40.67], [-6.14, 2.0, 40.39], [-7.91, 3.38, 39.2], [-6.09, 6.08, 38.91], [-6.09, 2.11, 38.33], [-7.91, 5.25, 38.3], [-7.91, 1.29, 37.72], [-6.09, 3.99, 37.43], [-7.91, 5.39, 36.23], [-6.09, 1.88, 35.94], [-6.09, 4.12, 35.36], [-7.91, 1.05, 35.34], [-7.91, 3.3, 34.75], [-6.09, 6.0, 34.46], [-7.91, 1.18, 33.26], [-6.09, 3.89, 32.98], [-6.09, 6.14, 32.39], [-7.91, 3.06, 32.37], [-7.91, 5.31, 31.79], [-6.09, 1.79, 31.5], [-7.93, 3.13, 30.33], [-6.11, 5.8, 29.94], [-6.15, 1.81, 29.36], [-7.98, 4.96, 29.3], [-8.05, 0.95, 28.76], [-6.51, 3.62, 28.36], [-8.09, 5.11, 26.94], [-6.1, 1.06, 27.39], [-6.1, 4.2, 26.48], [-7.84, 0.88, 26.32], [-6.85, 2.69, 25.33], [-6.02, 6.05, 25.32]], "relaxed_positions_A": [[-1.08, 3.11, 6.71], [-0.29, 0.0, 6.71], [-4.2, 6.21, 7.84], [-2.65, 3.11, 7.84], [-5.5, 3.1, 7.68], [-1.35, 6.21, 7.68], [-4.49, 2.02, 7.66], [-2.36, 1.08, 7.66], [-4.49, 4.19, 7.66], [-2.36, 5.13, 7.66], [-0.47, 6.21, 8.94], [-0.9, 3.11, 8.94], [-3.71, 6.21, 9.8], [-3.14, 3.11, 9.8], [-1.36, 3.11, 10.92], [-5.49, 0.0, 10.92], [-2.75, 6.22, 10.92], [-4.11, 3.11, 10.92], [-1.79, 5.1, 10.92], [-5.06, 4.22, 10.92], [-1.79, 1.11, 10.92], [-5.06, 2.0, 10.92], [-3.15, 3.11, 12.03], [-3.7, 0.0, 12.03], [-0.96, 3.11, 12.91], [-0.41, 0.0, 12.91], [-4.11, 0.0, 14.02], [-2.74, 3.11, 14.02], [-5.48, 3.11, 14.02], [-1.37, 0.0, 14.02], [-4.52, 2.0, 14.02], [-2.33, 1.11, 14.02], [-4.52, 4.22, 14.02], [-2.33, 5.11, 14.02], [-0.41, 0.0, 15.13], [-0.96, 3.11, 15.13], [-3.7, 0.0, 16.02], [-3.15, 3.11, 16.02], [-1.37, 3.11, 17.13], [-5.48, 0.0, 17.13], [-2.74, 0.0, 17.13], [-4.11, 3.11, 17.13], [-1.78, 5.11, 17.13], [-5.07, 4.22, 17.13], [-1.78, 1.11, 17.13], [-5.07, 2.0, 17.13], [-3.15, 3.11, 18.24], [-3.7, 0.0, 18.24], [-0.96, 3.11, 19.13], [-0.41, 0.0, 19.13], [-4.1, 6.21, 20.23], [-2.75, 3.1, 20.23], [-5.49, 3.11, 20.25], [-1.37, 0.0, 20.24], [-4.53, 2.0, 20.25], [-2.34, 1.11, 20.22], [-4.52, 4.21, 20.23], [-2.32, 5.1, 20.24], [-0.43, 0.04, 21.34], [-0.99, 3.07, 21.34], [-3.67, 0.03, 22.26], [-3.18, 3.13, 22.25], [-1.38, 3.18, 23.33], [-5.44, 0.04, 23.34], [-2.74, 0.06, 23.41], [-4.09, 3.14, 23.41], [-1.8, 5.16, 23.38], [-5.09, 4.22, 23.52], [-1.75, 1.15, 23.47], [-5.06, 2.04, 23.42], [-3.07, 3.2, 24.46], [-3.73, 0.13, 24.49], [-6.57, 3.11, 6.71], [-5.77, 0.0, 6.71], [-9.68, 6.21, 7.84], [-8.14, 3.11, 7.84], [-0.02, 3.1, 7.68], [-6.83, 6.21, 7.68], [-9.97, 2.02, 7.66], [-7.84, 1.08, 7.66], [-9.98, 4.19, 7.66], [-7.84, 5.13, 7.66], [-5.95, 6.21, 8.94], [-6.39, 3.11, 8.94], [-9.2, 6.21, 9.8], [-8.62, 3.11, 9.8], [-6.84, 3.11, 10.92], [-0.01, 0.0, 10.92], [-8.23, 6.22, 10.92], [-9.59, 3.11, 10.92], [-7.28, 5.1, 10.92], [-10.54, 4.22, 10.92], [-7.28, 1.11, 10.92], [-10.54, 2.0, 10.92], [-8.64, 3.11, 12.03], [-9.18, 0.0, 12.03], [-6.44, 3.11, 12.91], [-5.89, 0.0, 12.91], [-9.59, 0.0, 14.02], [-8.22, 3.11, 14.02], [0.0, 3.11, 14.02], [-6.85, 0.0, 14.02], [-10.01, 2.0, 14.02], [-7.81, 1.11, 14.02], [-10.01, 4.22, 14.02], [-7.81, 5.11, 14.02], [-5.89, 0.0, 15.13], [-6.44, 3.11, 15.13], [-9.18, 0.0, 16.02], [-8.64, 3.11, 16.02], [-6.85, 3.11, 17.13], [0.0, 0.0, 17.13], [-8.22, 0.0, 17.13], [-9.59, 3.11, 17.13], [-7.26, 5.11, 17.13], [-10.55, 4.22, 17.13], [-7.26, 1.11, 17.13], [-10.55, 2.0, 17.13], [-8.64, 3.11, 18.24], [-9.18, 0.0, 18.24], [-6.44, 3.11, 19.13], [-5.89, 0.0, 19.13], [-9.6, 0.0, 20.25], [-8.21, 3.11, 20.25], [-0.01, 3.1, 20.24], [-6.84, 6.21, 20.24], [-10.0, 2.0, 20.24], [-7.8, 1.11, 20.26], [-10.02, 4.22, 20.26], [-7.82, 5.11, 20.25], [-5.86, 6.17, 21.33], [-6.43, 3.13, 21.36], [-9.18, 0.03, 22.27], [-8.64, 3.1, 22.27], [-6.91, 3.13, 23.38], [-10.92, 0.06, 23.36], [-8.14, 0.06, 23.31], [-9.65, 3.22, 23.32], [-7.24, 5.11, 23.27], [-10.62, 4.27, 23.14], [-7.17, 1.15, 23.14], [-10.57, 2.06, 23.39], [-8.91, 3.43, 24.52], [-8.78, 0.25, 24.55], [-0.84, 5.63, 45.13], [-9.71, 2.21, 44.85], [-9.55, 4.37, 44.15], [-0.61, 1.23, 44.24], [-0.51, 3.58, 43.55], [-9.87, 0.02, 43.32], [-0.7, 1.41, 42.18], [-9.67, 4.12, 41.88], [-9.7, 0.14, 41.28], [-0.52, 3.27, 41.29], [-0.57, 5.53, 40.68], [-9.79, 2.01, 40.4], [-0.6, 3.39, 39.21], [-9.74, 6.1, 38.92], [-9.74, 2.13, 38.33], [-0.6, 5.27, 38.31], [-0.6, 1.3, 37.73], [-9.74, 4.0, 37.44], [-0.6, 5.4, 36.24], [-9.74, 1.89, 35.95], [-9.74, 4.14, 35.37], [-0.6, 1.06, 35.35], [-0.6, 3.31, 34.76], [-9.74, 6.01, 34.47], [-0.6, 1.2, 33.27], [-9.74, 3.9, 32.99], [-9.74, 6.15, 32.4], [-0.6, 3.07, 32.38], [-0.6, 5.32, 31.79], [-9.74, 1.81, 31.51], [-0.58, 3.2, 30.31], [-9.75, 5.82, 30.08], [-9.69, 1.92, 29.48], [-0.61, 5.09, 29.48], [-0.59, 1.15, 28.82], [-9.55, 3.67, 28.47], [-0.08, 5.28, 27.52], [-9.68, 1.82, 26.76], [-9.93, 3.95, 26.36], [-0.7, 0.87, 26.68], [-0.79, 3.2, 25.58], [-0.05, 5.87, 25.18], [-4.49, 5.63, 45.13], [-2.4, 2.21, 44.85], [-2.24, 4.37, 44.15], [-4.27, 1.23, 44.24], [-4.17, 3.58, 43.55], [-2.56, 0.02, 43.32], [-4.36, 1.41, 42.18], [-2.36, 4.12, 41.88], [-2.39, 0.14, 41.28], [-4.18, 3.27, 41.29], [-4.23, 5.53, 40.68], [-2.48, 2.01, 40.4], [-4.26, 3.39, 39.21], [-2.43, 6.1, 38.92], [-2.43, 2.13, 38.33], [-4.26, 5.27, 38.31], [-4.26, 1.3, 37.73], [-2.43, 4.0, 37.44], [-4.26, 5.4, 36.24], [-2.43, 1.89, 35.95], [-2.43, 4.14, 35.37], [-4.26, 1.06, 35.35], [-4.26, 3.31, 34.76], [-2.43, 6.01, 34.47], [-4.26, 1.2, 33.27], [-2.43, 3.9, 32.99], [-2.43, 6.15, 32.4], [-4.26, 3.07, 32.38], [-4.26, 5.32, 31.79], [-2.43, 1.81, 31.51], [-4.3, 3.23, 30.25], [-2.38, 5.96, 30.11], [-2.44, 2.05, 29.45], [-4.16, 5.15, 29.49], [-4.17, 1.07, 28.9], [-2.39, 3.97, 28.6], [-4.48, 5.14, 27.41], [-2.4, 1.92, 27.19], [-2.71, 3.87, 26.47], [-4.18, 0.83, 26.51], [-4.52, 2.9, 26.41], [-2.35, 5.86, 26.49], [-8.15, 5.63, 45.13], [-6.06, 2.21, 44.85], [-5.9, 4.37, 44.15], [-7.92, 1.23, 44.24], [-7.82, 3.58, 43.55], [-6.22, 0.02, 43.32], [-8.01, 1.41, 42.18], [-6.01, 4.12, 41.88], [-6.04, 0.14, 41.28], [-7.83, 3.27, 41.29], [-7.88, 5.53, 40.68], [-6.13, 2.01, 40.4], [-7.91, 3.39, 39.21], [-6.08, 6.1, 38.92], [-6.08, 2.13, 38.33], [-7.91, 5.27, 38.31], [-7.91, 1.3, 37.73], [-6.08, 4.0, 37.44], [-7.91, 5.4, 36.24], [-6.08, 1.89, 35.95], [-6.08, 4.14, 35.37], [-7.91, 1.06, 35.35], [-7.91, 3.31, 34.76], [-6.08, 6.01, 34.47], [-7.91, 1.2, 33.27], [-6.08, 3.9, 32.99], [-6.08, 6.15, 32.4], [-7.91, 3.07, 32.38], [-7.91, 5.32, 31.79], [-6.08, 1.81, 31.51], [-7.93, 3.14, 30.33], [-6.1, 5.81, 29.96], [-6.14, 1.83, 29.36], [-7.97, 4.99, 29.31], [-8.04, 0.96, 28.8], [-6.49, 3.64, 28.37], [-8.08, 5.14, 26.95], [-6.1, 1.08, 27.39], [-6.1, 4.22, 26.48], [-7.83, 0.91, 26.29], [-6.83, 2.7, 25.35], [-6.0, 6.07, 25.33]], "largest_force_eV_per_A": 0.069}, "notes_on_the_results": {"warnings": ["The joined cell has rearranged, moving an atom of O in ZrO₂ by 1.3 Å, and another search could end elsewhere."]}, "run_times": ["structure search with the learned potential PET-MAD and D3 (270 atoms): 946 s on 16 vCPUs (AMD EPYC).", "r²SCAN+rVV10 potentials and edges of a bulk crystal in our DFT code, 2 runs (6 to 12 atoms): 4 to 6 s each on 16 vCPUs (AMD EPYC).", "HSE06 band edges of a bulk crystal in our DFT code, 2 runs (6 to 12 atoms): 6 to 11 s each on 16 vCPUs (AMD EPYC).", "r²SCAN+rVV10 relaxation of a slab in our DFT code, 3 runs (126 to 270 atoms): 91 to 1,154 s each on 16 vCPUs (AMD EPYC).", "r²SCAN+rVV10 single point of a slab in our DFT code, 3 runs (126 to 270 atoms): 39 to 227 s each on 16 vCPUs (AMD EPYC)."]}